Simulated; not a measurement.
{"formula": "NaRa2NpO6", "space_group": "Fm-3m", "property": "effective masses", "method": {"name": "r²SCAN without spin–orbit coupling or phonons, as the bare bands' conductivity masses, averaged over each edge's carriers at 300 K", "program": "The DFT code and BoltzTraP2 26.3.1"}, "notes": ["The distance to the next band is the least at one k-point, among the states within 0.1 eV of the edge.", "A density-of-states mass gives the effective density of states at 300 K, and can lie under the conductivity mass where a band isn't parabolic.", "Values are capped at 50 mₑ. A heavier mass is only rough, and the interpolation's noise can make it far too light.", "In reality an actinide's 5f bands are much changed by spin–orbit coupling and by correlation, which are left out, so the figures for any edge that is made of them are only a rough guide.", "Coordinates of k are in the reciprocal axes of the conventional cell.", "The remaining notes are on the crystal's structure and ground state.", "Nearly all the compounds of Ra from which the hull is built are copies of like elements' compounds, so a missing competing phase is likelier than usual.", "Where empty 5f levels set the gap, that in r²SCAN can be far narrower than a hybrid functional's, and we haven't tested it against measurement.", "With spin–orbit coupling a gap in r²SCAN is usually too narrow, so it needn't be nearer the real one than the gap without."], "caution": "Some of these results are doubtful; see the notes after them.", "values": {"electron_mass_mₑ": "over 50", "electron_density_of_states_mass_mₑ": 39, "effective_density_of_conduction_states_at_300_K_per_cm3": 6e+21, "conduction_bottom_at": "Γ", "distance_to_the_next_conduction_band_eV": 1.03, "hole_mass_mₑ": 4.9, "hole_density_of_states_mass_mₑ": 20, "effective_density_of_valence_states_at_300_K_per_cm3": 2.2e+21, "valence_top_at": "near k = (0.58, 0.58, 0)", "distance_to_the_next_valence_band_eV": 0.0}, "structure": {"cell": {"a": 8.684}, "sites": [["Na", "4a", 0, 0, 0], ["Ra", "8c", 0.25, 0.25, 0.25], ["Np", "4b", 0.5, 0.5, 0.5], ["O", "24e", 0.2684, 0, 0]], "relaxed_in": "r²SCAN", "starting_structure": "a guess, made by putting other elements into another crystal's structure, with its cell estimated from like compounds, by learned potentials and a fit to DFT's volumes"}, "ground_state": {"method": "r²SCAN", "program": "dft", "energy_above_hull_meV_per_atom": 0, "magnetic_order": "none"}, "notes_on_the_results": {"notes": ["Electrons, whose edge lies at Γ: 350 mₑ in all directions. Their density-of-states mass, with all bands and valleys, is 38.5 mₑ. At the edge's own wavevector, the next band lies 1.17 eV higher. Among the states within 0.1 eV of the edge, that vertical distance falls to about 1.03 eV.", "With spin–orbit coupling the conduction bottom is at L, so the electrons' masses may differ from these.", "The gap of these bands, 1.33 eV, is well under HSE06's with spin–orbit coupling, 2.69, so their edges may be other states than the real ones, or have other shapes."], "on_the_method": {"known_error": "We have no test on bands as narrow as its electrons' and holes', whose masses depend strongly on the functional, and whose real carriers often hop as small polarons."}}, "run_times": {"this_property": ["r²SCAN single point with band energies, 3 runs (10 atoms, 4×4×4 k-mesh): from 6 s (bands at 20 k-points) to 14 s (bands at 123 k-points) on 4 vCPUs (AMD EPYC), summing to 32 s.", "r²SCAN single point with band energies, 2 runs (10 atoms, 4×4×4 k-mesh, bands at 320 k-points): 7 to 13 s each on 16 vCPUs (AMD EPYC).", "BoltzTraP2, band interpolation and Boltzmann transport (10 atoms, 7 bands, 208 irreducible k-points): 7 s on 4 vCPUs (AMD EPYC).", "Together these used 7.9 vCPU-minutes."]}}